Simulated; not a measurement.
{"title": "Ordered monolayers of R–SH (R = butyl) on bare MgO(100)", "method": "Plane-wave PAW DFT in VASP 6.6.1, at 0 K with no vibrations. rev-vdW-DF2 relaxed the structures, and r²SCAN+rVV10, optB88-vdW and BEEF-vdW are single points on those. The three vdW-DFs use VASP's recommended PAW datasets at 500 eV, and r²SCAN+rVV10 harder ones at 600 eV. The single points have real-space projectors, a dipole correction and on a metal a finer mesh of k-points than the relaxations. Smearing is Gaussian, of 0.15 eV on a metal and otherwise 0.03, and energies are extrapolated to none. At each density, rigid molecules with extended chains were packed from random starts, the learned potential PET-MAD-S with D3 relaxed and varied the best of those, and DFT relaxed the lowest few. The free molecule is the lowest of up to four conformers, with its chain extended. A second search on the potential began from the lowest arrangements of the heads and their protons that it had found with ethyl tails. Where a layer seemed to lie too high it had a further start, which was built from a like layer with another tail or on a like face, or came from a longer search on the potential.", "known_errors": "This kind of calculation missed our marks against measured monolayers, each of which was compared at its measured density, or else at the one with the lowest energy per molecule. For 33 layers the change of work function was off by 0.5 to 0.6 eV (69 to 87%, by the functional), mostly too negative, which is about as poor as guessing one value. Only 8 of those were measured from a clean face, and there rev-vdW-DF2 was off by 0.4 eV (56%). The tilts of 22 were off by 23° (109%), mostly too large. The thicknesses of 13 were off by 18%, and the densities of 18 by 19%, both mostly too small. The energies are unchecked. A second, harder search of 55 random layers found a packing over 0.1 eV lower for 3 of them, by up to 0.3 eV (16%). It moved their changes of work function, which depend strongly on the packing, by about 0.14 eV (12%) on average, and by up to 1.6 eV. Finer k-points moved 16 layers' energies by at most 0.02 eV (0.3% on average). The layer is a perfect crystal with at most three molecules in its cell, on a flat face. So small a cell can space the heads unevenly, which overstates a layer's crowding. A real layer has disordered chains, domains and pinholes, and may rebuild the face, as thiolates do on Cu, Ag and Au by binding adatoms. The search started from the stated form of the head, with acidic protons free to move, so another form may be lower. No barrier to forming the layer, or to its falling apart, was calculated. The energies leave out the entropy that a gas loses on binding, and any solvent, so they don't by themselves say which density forms. ", "face": {"name": "bare MgO(100)", "made": "The slab was cut from the bulk crystal, with 3 planes, of which the lowest is held. Its back is bare and relaxed. It keeps the lattice constants of r²SCAN+rVV10, and was relaxed again in each layer's own cell."}, "molecule": {"formula": "C₄H₁₀S", "smiles": "SCCCC", "R": "butyl"}, "equation": "R–SH → RS* + H*", "notation": "* marks what is on the face, and a negative energy is downhill from the clean face and the gas. The H* is on one of the face's anions. A tilt is from the face's normal, and the thickness runs from the clean face's highest atom to each molecule's highest, both other than H, and is averaged over the cell's molecules. The change of work function is that of the vacuum level over the face, against that under the slab. It leaves out band bending.", "layers": [{"molecules_per_nm²": 4.55, "area_per_molecule_Å²": 22.0, "molecules_in_the_cell": 2, "k_points": "3×3", "energy_of_the_equation_per_molecule_eV": {"rev-vdW-DF2": -0.81, "r²SCAN+rVV10": -0.91, "optB88-vdW": -0.99, "BEEF-vdW": -0.56}, "energy_per_area_in_rev-vdW-DF2_eV_per_nm²": -3.7, "change_of_work_function_eV": {"rev-vdW-DF2": 0.63, "r²SCAN+rVV10": 0.68, "optB88-vdW": 0.65, "BEEF-vdW": 0.71}, "tilt_of_each_tail_degrees": [31, 28], "thickness_Å": 6.9, "gauche_bonds_within_the_cell's_tails": 0, "each_molecule's_bonds_to_the_face_Å": ["S–Mg 2.71", "S–Mg 2.71"], "packings_relaxed_with_the_potential": 383, "DFT's_other_packings_above_it_eV_per_molecule": [0.0, 0.14], "notes_on_the_results": {"doubts": ["Protons moved as it relaxed. In each cell the molecules have given 1 to the face, where by the equation they give 2. The values are of the relaxed structure."]}}, {"molecules_per_nm²": 3.79, "area_per_molecule_Å²": 26.4, "molecules_in_the_cell": 1, "k_points": "3×4", "energy_of_the_equation_per_molecule_eV": {"rev-vdW-DF2": -0.73, "r²SCAN+rVV10": -0.77, "optB88-vdW": -0.92, "BEEF-vdW": -0.56}, "energy_per_area_in_rev-vdW-DF2_eV_per_nm²": -2.7, "change_of_work_function_eV": {"rev-vdW-DF2": -1.03, "r²SCAN+rVV10": -1.09, "optB88-vdW": -1.03, "BEEF-vdW": -1.02}, "tilt_of_each_tail_degrees": [40], "thickness_Å": 6.3, "gauche_bonds_within_the_cell's_tails": 0, "each_molecule's_bonds_to_the_face_Å": ["S–Mg 2.82"], "packings_relaxed_with_the_potential": 173, "DFT's_other_packings_above_it_eV_per_molecule": [0.1, 0.11], "doubts": ["Some of these results are doubtful; see the notes after them."], "notes_on_the_results": {"doubts": ["Protons moved as it relaxed. In each cell the molecules have given none to the face, where by the equation they give 1. The values are of the relaxed structure."]}}, {"molecules_per_nm²": 3.25, "area_per_molecule_Å²": 30.8, "molecules_in_the_cell": 2, "k_points": "2×3", "energy_of_the_equation_per_molecule_eV": {"rev-vdW-DF2": -0.79, "r²SCAN+rVV10": -0.91, "optB88-vdW": -0.97, "BEEF-vdW": -0.49}, "energy_per_area_in_rev-vdW-DF2_eV_per_nm²": -2.6, "change_of_work_function_eV": {"rev-vdW-DF2": 0.55, "r²SCAN+rVV10": 0.59, "optB88-vdW": 0.56, "BEEF-vdW": 0.61}, "tilt_of_each_tail_degrees": [46, 92], "thickness_Å": 4.9, "gauche_bonds_within_the_cell's_tails": 0, "each_molecule's_bonds_to_the_face_Å": ["S–Mg 2.67", "S–Mg 2.74"], "packings_relaxed_with_the_potential": 364, "DFT's_other_packings_above_it_eV_per_molecule": [0.01, 0.04, 0.07], "notes_on_the_results": {"doubts": ["Protons moved as it relaxed. In each cell the molecules have given 1 to the face, where by the equation they give 2. The values are of the relaxed structure."]}}], "between_the_densities": {"molecules_per_nm²_with_the_lowest_energy_per_molecule": {"rev-vdW-DF2": 4.55, "r²SCAN+rVV10": 3.25, "optB88-vdW": 4.55, "BEEF-vdW": 4.55}, "one_density_is_within_0.05_eV_of_the_lowest_in_every_method": true, "energy_of_each_added_molecule_eV": {"from 3.25 to 3.79 per nm²": {"rev-vdW-DF2": -0.3, "r²SCAN+rVV10": 0.1, "optB88-vdW": -0.6, "BEEF-vdW": -1.0}, "from 3.79 to 4.55 per nm²": {"rev-vdW-DF2": -1.3, "r²SCAN+rVV10": -1.6, "optB88-vdW": -1.3, "BEEF-vdW": -0.6}}, "note": "An added molecule's energy is a small difference between two layers, which magnifies their errors several times."}, "structure_of_one_layer": {"molecules_per_nm²": 4.55, "cell_Å": [[-5.933, 2.966, 0.0], [-2.966, -5.933, 0.0], [0.0, 0.0, 30.0]], "atoms_Å": ["Mg -5.95 -0.01 1.04 held", "O -4.47 -1.49 1.00 held", "Mg -4.48 -1.48 3.14", "O -5.95 -0.01 3.15", "Mg -5.95 -0.01 5.37", "O -4.47 -1.52 5.26", "Mg -0.02 -0.01 1.04 held", "O -4.47 1.48 1.00 held", "Mg -4.48 1.47 3.16", "O -0.02 0.00 3.16", "Mg 0.05 -0.08 5.39", "O -4.42 1.47 5.29", "Mg -2.98 -0.01 1.04 held", "O -1.50 -1.49 1.00 held", "Mg -1.48 -1.48 3.15", "O -2.98 -0.00 3.15", "Mg -3.04 -0.06 5.27", "O -1.50 -1.47 5.24", "Mg -5.95 -2.97 1.04 held", "O -4.47 -4.46 1.00 held", "Mg -4.46 -4.47 3.10", "O -5.95 -2.98 3.15", "Mg -6.00 -2.90 5.23", "O -4.50 -4.37 5.30", "Mg -2.98 -2.97 1.04 held", "O -7.43 -1.49 1.00 held", "Mg -7.44 -1.49 3.15", "O -3.00 -2.98 3.14", "Mg -2.93 -2.92 5.21", "O -7.47 -1.48 5.26", "S -9.94 -2.71 7.85", "C -9.74 -1.04 8.60", "C -9.10 -1.06 9.99", "C -9.09 0.34 10.63", "C -8.49 0.34 12.03", "H -10.73 -0.56 8.66", "H -9.12 -0.41 7.93", "H -9.66 -1.76 10.63", "H -8.07 -1.45 9.91", "H -8.53 1.04 9.98", "H -10.13 0.72 10.66", "H -9.07 -0.31 12.71", "H -8.47 1.35 12.47", "H -7.46 -0.04 12.02", "S -6.00 -0.33 8.06", "C -4.67 0.65 8.83", "C -4.96 0.98 10.29", "C -3.82 1.76 10.93", "C -4.10 2.16 12.38", "H -4.56 1.58 8.24", "H -3.75 0.06 8.71", "H -5.90 1.56 10.35", "H -5.13 0.04 10.86", "H -2.89 1.16 10.88", "H -3.62 2.67 10.33", "H -5.00 2.80 12.44", "H -3.26 2.73 12.81", "H -4.27 1.27 13.01", "H -4.43 -4.72 6.29", "H -6.98 0.60 8.26"]}, "run_times": ["rev-vdW-DF2 relaxation of a molecule in VASP, with the learned potential PET-MAD-S choosing the steps, 2 runs (15 atoms): 190 to 277 s each on 32 vCPUs (AMD EPYC).", "single points of a molecule in VASP, in rev-vdW-DF2, optB88-vdW, BEEF-vdW (15 atoms): 207 s on 32 vCPUs (Intel Xeon).", "single points of a molecule in VASP, in r²SCAN+rVV10 (15 atoms): 176 s on 32 vCPUs (Intel Xeon).", "search over packings with the learned potential PET-MAD-S and D3, 12 runs (48 to 72 atoms): 258 to 626 s each on 32 vCPUs (AMD EPYC, Intel Xeon).", "rev-vdW-DF2 relaxation in VASP, with the learned potential PET-MAD-S choosing the steps, 7 runs (60 to 72 atoms): 158 to 447 s each on 32 vCPUs (AMD EPYC, Intel Xeon).", "rev-vdW-DF2 relaxation in VASP, with the learned potential PET-MAD-S choosing the steps, 10 runs (18 to 42 atoms): 142 to 513 s each on 16 vCPUs (AMD EPYC, Intel Xeon).", "single points in VASP, in rev-vdW-DF2, optB88-vdW, BEEF-vdW, 2 runs (60 to 72 atoms): 197 to 300 s each on 32 vCPUs (AMD EPYC).", "single points in VASP, in r²SCAN+rVV10, 6 runs (18 to 72 atoms): 148 to 277 s each on 32 vCPUs (AMD EPYC, Intel Xeon).", "single points in VASP, in rev-vdW-DF2, with spin, 2 runs (60 to 72 atoms): 181 to 199 s each on 32 vCPUs (AMD EPYC, Intel Xeon).", "single points in VASP, in rev-vdW-DF2, optB88-vdW, BEEF-vdW, 4 runs (18 to 42 atoms): 489 to 616 s each on 16 vCPUs (AMD EPYC, Intel Xeon).", "search over packings with the learned potential PET-MAD-S and D3, 6 runs (27 to 33 atoms): 100 to 187 s each on 16 vCPUs (AMD EPYC, Intel Xeon).", "single points in VASP, in rev-vdW-DF2, with spin (33 atoms): 215 s on 16 vCPUs (AMD EPYC)."]}